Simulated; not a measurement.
{"formula": "V12Rh3Ir", "space_group": "Pmmm", "property": "plasma frequency and Fermi velocity", "method": {"name": "r²SCAN", "program": "The DFT code and BoltzTraP2 26.3.1", "known_error": "In our tests on 28 metals, its plasma frequencies missed the measured ones by 13% in the median and were mostly too high, most of all in the magnets Fe and FeSn, at 1.7 and 2.6 times the measured."}, "notes": ["BoltzTraP2 interpolated the bands from 420 irreducible k-points. The sums over the Fermi surface are at 300 K, without spin–orbit coupling. The plasma frequency is Drude's, unscreened. All electrons are taken to have one mean free path λ, which isn't calculated. Correlations that make electrons heavier are left out."], "values": {"plasma_frequency_eV": 3.64, "rms_fermi_velocity_1e5_m_per_s": 3.79, "resistivity_times_mean_free_path_1e-16_ohm_m2": 14.7, "lowest_plasma_frequency_eV": 3.42, "highest_plasma_frequency_eV": 3.75, "resistivity_times_mean_free_path_along_best_axis_1e-16_ohm_m2": 13.9, "resistivity_times_mean_free_path_along_worst_axis_1e-16_ohm_m2": 16.4}, "structure": {"cell": {"a": 4.749, "b": 4.75, "c": 9.498}, "sites": [["V", "2i", 0.25, 0, 0], ["V", "2j", 0.25, 0, 0.5], ["V", "2r", 0, 0.5, 0.1246], ["V", "2r", 0, 0.5, 0.3745], ["V", "4v", 0.5, 0.25, 0.2504], ["Rh", "1f", 0.5, 0.5, 0], ["Rh", "2q", 0, 0, 0.2495], ["Ir", "1h", 0.5, 0.5, 0.5]], "relaxed_in": "r²SCAN", "starting_structure": "a guess, made by putting other elements into another crystal's structure, and relaxing or resizing it with learned potentials"}, "ground_state": {"method": "r²SCAN", "program": "dft", "energy_above_hull_meV_per_atom": 1, "magnetic_order": "none"}, "notes_on_the_results": {"notes": ["The plasma frequency is 3.75 eV along b, 3.73 along a and 3.42 along c, with a root mean square of 3.64. On their own k-mesh, these sums have 0.47 states per eV and atom at the Fermi level.", "The resistivity times λ is 13.9 × 10⁻¹⁶ Ω m² along b, 14.0 along a and 16.4 along c, with a harmonic mean of 14.7."]}, "run_times": {"this_property": ["r²SCAN single point with band energies, 5 runs (16 atoms, 216 k-points): from 9 s (bands at 80 k-points) to 52 s (bands at 320 k-points) on 16 vCPUs, summing to 2.5 min.", "BoltzTraP2, band interpolation and Boltzmann transport, 3 runs (16 atoms, 13 bands): from 3 s (80 irreducible k-points) to 4 s (420 irreducible k-points) on 4 vCPUs (Intel Xeon), summing to 11 s.", "Together these used 40 vCPU-minutes."]}}